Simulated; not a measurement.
{"material": "Pmmn Cu₃Sn(100) on Pnma SnSe(100)", "family": "metals on semiconductors and insulators", "design": {"substrate": "SnSe", "film": "Cu3Sn", "fit": 1}, "method": "One abrupt interface between two stoichiometric slabs in vacuum, at 0 K, with the film strained to the substrate. Indices are on the axes of each space group's standard setting. Each crystal was relaxed beforehand in r²SCAN+rVV10 in VASP. The learned potential PET-MAD ranked its faces and endings, and with D3 chose the arrangement, and but for magnetic metals and some other magnets set the film's thinning and inner displacements and each slab's far face, which DFT holds as they are. r²SCAN+rVV10 in our DFT code (PAW, 480 eV, dipole correction) relaxed up to 6 Å on each side of the interface, and the same atoms of each slab alone, for up to three pairs of endings. The values are those of the pair with the highest work of separation less the cost of its two cuts, which is the potential's less what the bare slabs gain in DFT. Band edges are those of the unstrained bulk crystals in HSE06, plus any spin–orbit shift from r²SCAN in VASP, lined up by the atoms' potentials in each slab's middle, and followed to the interface along any field there.", "check_against_measurements": {"summary": "The barriers were compared with published measurements on 249 pairs, whatever face was measured and with a pair's two barriers related by its measured gap, and were 0.45 eV off for electrons and 0.53 for holes (root mean square), with the largest misses on wide gaps. Their differences between two substrates under one metal beat predicting none, though for electrons only narrowly without the gaps of over 5 eV, but those between two metals on one substrate didn't: they were 0.44 eV off against 0.38, though 70% of those measured at 0.2 eV or more had the right sign. The works were compared with those of 62 pairs, mostly from liquid drops on ceramics or glass and then raised by 28% (the median by which the solid metals' calculated surface energies exceed their liquids' measured surface tensions), and were 0.76 J/m² too high on average, most of all on nitrides, SiC and diamond, and their differences were worse than predicting none (1.04 against 0.54 J/m²). The dipole is unchecked. Where two metals' barriers were calculated to differ by 0.65 eV or more, the measured difference was typically a third of that, so a ranking of metals is the calculation's, and may not hold in real contacts. The 25 electron barriers that were calculated at 0.6 eV or less, with 1.5 eV or more for holes, were 0.5 eV too low on average. About a fifth of the library was added after this comparison: most of its magnets, ordered alloys and semimetals, every crystal of over 24 atoms, and those with Pr, Nd or a noble gas. Eleven electron barriers with those metals, seven of them Cr's, were then 0.77 eV off, or 0.43 without Cr on BN, which was 2.2 eV too low. Three more were stopped unfinished.", "properties": {"electron barrier": {"bar": "missed, with an error in a change of substrate of 0.63 eV, against a bar of 0.40 and 1.31 for predicting no change", "least_change_taken_as_resolved": "0.65 eV"}, "hole barrier": {"bar": "missed, with an error in a change of substrate of 0.80 eV, against a bar of 0.40 and 1.71 for predicting no change", "least_change_taken_as_resolved": "0.8 eV"}}, "failed": {"a barrier's change between two metals on one substrate": "an error of 0.44 eV, against a bar of 0.40 and 0.38 for predicting no change", "work of separation": "an error in a change of 1.04 J/m², against a bar of 0.45 and 0.54 for predicting no change"}}, "known_limit": "Against measurements of liquid metals on crystals with a gap, this method's works of separation did worse than predicting no change. They are those of ideal, clean faces, and can be many times the measured ones, above all on diamond, SiC and nitrides.", "warnings": ["Nothing tests how far the two crystals would react in time, or whether this interface could be grown. Other faces, endings or oxygen contents can give very different values."], "substrate": {"formula": "SnSe", "space_group": "Pnma", "lattice_lengths_A": [11.486, 4.112, 4.608], "face": "(100)", "cells_in_the_ending": 1, "outer_planes_before_relaxing": "Sn, Se at 0.3 Å, Se at 2.7 Å", "on_the_relaxed_bare_face": "each element's outermost atom lies at a depth of 0.0 Å for Sn and 0.3 Å for Se", "hse06_gap_eV": 0.98, "r2scan_rvv10_gap_without_spin_orbit_coupling_eV": 0.84, "spin_orbit_coupling_included": true, "bare_ionisation_energy_eV": 4.73, "bare_electron_affinity_eV": 3.75}, "film": {"formula": "Cu3Sn", "space_group": "Pmmn", "lattice_lengths_A": [4.282, 5.459, 4.757], "face": "(100)", "cells_in_the_ending": 1, "outer_planes_before_relaxing": "Cu₃Sn, Cu₃Sn at 2.1 Å", "on_the_relaxed_bare_face": "each element's outermost atom lies at a depth of 0.0 Å for Sn and 0.3 Å for Cu", "note": "The lattice lengths are the unstrained crystal's, and the bare levels the strained film's.", "bare_work_function_eV": 4.72}, "fit": "3 cells of Cu₃Sn(100) on 4 of SnSe(100), with [001] along [001], in 75.8 Å² and 136 atoms; the film is strained by +0.4% and −3.1% in the plane and +1.7% along its normal", "values": {"electron_barrier_eV": 0.56, "hole_barrier_eV": 0.42, "work_of_separation_J_per_m2": 0.7, "shortest_distance_across_A": 2.73, "interface_dipole_eV": 0.41}, "standard_errors": {}, "definitions": {"electron_barrier_eV": "The substrate's conduction edge less the Fermi level.", "hole_barrier_eV": "The Fermi level less the substrate's valence edge.", "work_of_separation_J_per_m2": "The energy to part the interface into two relaxed slabs, with the film still strained.", "shortest_distance_across_A": "The shortest distance between an atom of the substrate and one of the film.", "interface_dipole_eV": "How far joining raises the film's levels against the substrate's, from where a common vacuum level puts them."}, "search": ["the learned potential PET-MAD, with D3's dispersion, relaxed 32 placings, and has a work of separation of 0.81 J/m² for this one", "SnSe ends, before relaxing and in one cell of its face, in Sn, Se at 0.3 Å, Se at 2.7 Å", "Cu₃Sn ends, before relaxing and in one cell of its face, in Cu₃Sn, Cu₃Sn at 2.1 Å"], "other_endings": [], "bonding": "shortest distance across 2.73 Å (Cu–Sn, the film's atom first); contacts within 1.17 times their covalent radii and 0.7 Å of both atoms' shortest: Cu–Sn 5.3 per nm² at 2.73–2.85 Å", "structure": {"cell_A": [[0.0, 4.608, 0.0], [-16.449, 0.0, 0.0], [0.0, 0.0, 48.0]], "symbols": "Sn Se Se Sn Sn Se Se Sn Sn Se Se Sn Sn Se Se Sn Sn Se Se Sn Sn Se Se Sn Sn Se Se Sn Sn Se Se Sn Sn Se Se Sn Sn Se Se Sn Sn Se Se Sn Sn Se Se Sn Sn Se Se Sn Sn Se Se Sn Sn Se Se Sn Sn Se Se Sn Cu Cu Cu Sn Cu Cu Cu Sn Cu Cu Cu Sn Cu Cu Cu Sn Cu Cu Cu Sn Cu Cu Cu Sn Cu Cu Cu Sn Cu Cu Cu Sn Cu Cu Cu Sn Cu Cu Cu Sn Cu Cu Cu Sn Cu Cu Cu Sn Cu Cu Cu Sn Cu Cu Cu Sn Cu Cu Cu Sn Cu Cu Cu Sn Cu Cu Cu Sn Cu Cu Cu Sn", "substrate_atoms": 64, "positions_from_the_learned_potential_A": [[-9.27, 4.13, 6.92], [-11.32, 2.27, 7.23], [-9.27, 4.58, 9.63], [-11.33, 1.81, 9.93], [-9.25, 2.87, 12.69], [-11.31, 0.09, 13.02], [-9.25, 2.39, 15.41], [-11.31, 0.56, 15.75], [-9.25, 4.04, 18.43], [-11.31, 2.22, 18.77], [-9.25, 4.52, 21.16], [-11.31, 1.74, 21.49], [-9.26, 2.89, 24.19], [-11.32, 0.08, 24.49], [-9.26, 2.5, 26.99], [-11.24, 0.59, 27.24], [-5.16, 4.13, 6.92], [-7.21, 2.27, 7.23], [-5.16, 4.58, 9.63], [-7.21, 1.81, 9.93], [-5.14, 2.87, 12.69], [-7.2, 0.09, 13.02], [-5.14, 2.39, 15.41], [-7.2, 0.56, 15.75], [-5.14, 4.04, 18.43], [-7.2, 2.22, 18.77], [-5.14, 4.52, 21.16], [-7.2, 1.74, 21.49], [-5.12, 2.85, 24.2], [-7.19, 0.09, 24.5], [-5.13, 2.44, 26.95], [-7.25, 0.58, 27.26], [-1.04, 4.13, 6.92], [-3.1, 2.27, 7.23], [-1.05, 4.58, 9.63], [-3.1, 1.81, 9.93], [-1.03, 2.87, 12.69], [-3.08, 0.09, 13.02], [-1.03, 2.39, 15.41], [-3.08, 0.56, 15.75], [-1.03, 4.04, 18.43], [-3.08, 2.22, 18.77], [-1.03, 4.52, 21.16], [-3.08, 1.74, 21.49], [-1.01, 2.89, 24.12], [-3.08, 0.07, 24.54], [-1.02, 2.38, 26.84], [-3.11, 0.58, 27.32], [-13.38, 4.13, 6.92], [-15.44, 2.27, 7.23], [-13.38, 4.58, 9.63], [-15.44, 1.81, 9.93], [-13.36, 2.87, 12.69], [-15.42, 0.09, 13.02], [-13.36, 2.39, 15.41], [-15.42, 0.56, 15.75], [-13.36, 4.04, 18.43], [-15.42, 2.22, 18.77], [-13.36, 4.52, 21.16], [-15.42, 1.74, 21.49], [-13.39, 2.86, 24.17], [-15.42, 0.07, 24.57], [-13.36, 2.41, 26.9], [-15.39, 0.55, 27.39], [-1.24, 4.3, 40.72], [-16.29, 1.89, 40.74], [-13.6, 1.88, 40.74], [-14.95, 4.2, 41.08], [-14.95, 2.59, 38.64], [-16.25, 0.34, 38.65], [-13.65, 0.34, 38.65], [-1.24, 2.62, 38.63], [-1.24, 4.3, 36.5], [-16.31, 1.84, 36.48], [-13.58, 1.84, 36.48], [-14.95, 4.16, 36.45], [-14.94, 2.49, 34.32], [-16.35, 0.37, 34.34], [-13.53, 0.36, 34.33], [-1.24, 2.66, 34.33], [-1.25, 4.25, 32.13], [-16.37, 1.85, 32.17], [-13.53, 1.86, 32.19], [-14.96, 4.18, 32.22], [-14.97, 2.54, 30.11], [-16.26, 0.33, 29.99], [-13.63, 0.34, 30.08], [-1.23, 2.63, 29.81], [-12.2, 4.3, 40.72], [-10.81, 1.89, 40.74], [-8.12, 1.88, 40.74], [-9.47, 4.2, 41.08], [-9.46, 2.59, 38.64], [-10.76, 0.34, 38.65], [-8.16, 0.34, 38.65], [-12.21, 2.62, 38.63], [-12.2, 4.3, 36.5], [-10.83, 1.84, 36.48], [-8.1, 1.84, 36.48], [-9.46, 4.16, 36.45], [-9.46, 2.54, 34.26], [-10.8, 0.36, 34.28], [-8.12, 0.36, 34.28], [-12.17, 2.64, 34.33], [-12.19, 4.27, 32.17], [-10.84, 1.85, 32.12], [-8.08, 1.85, 32.13], [-9.46, 4.16, 32.03], [-9.45, 2.56, 29.81], [-10.87, 0.35, 29.9], [-8.05, 0.35, 29.92], [-12.25, 2.65, 29.9], [-6.72, 4.3, 40.72], [-5.33, 1.89, 40.74], [-2.64, 1.88, 40.74], [-3.98, 4.2, 41.08], [-3.98, 2.59, 38.64], [-5.28, 0.34, 38.65], [-2.68, 0.34, 38.65], [-6.72, 2.62, 38.63], [-6.72, 4.3, 36.5], [-5.35, 1.84, 36.48], [-2.62, 1.84, 36.48], [-3.98, 4.16, 36.45], [-3.99, 2.51, 34.31], [-5.38, 0.36, 34.32], [-2.6, 0.37, 34.33], [-6.74, 2.64, 34.34], [-6.73, 4.26, 32.18], [-5.39, 1.87, 32.19], [-2.56, 1.85, 32.15], [-3.96, 4.18, 32.18], [-3.95, 2.53, 30.05], [-5.32, 0.35, 30.08], [-2.65, 0.31, 29.95], [-6.68, 2.65, 29.94]], "relaxed_positions_A": [[-9.27, 4.13, 6.92], [-11.32, 2.27, 7.23], [-9.27, 4.58, 9.63], [-11.33, 1.81, 9.93], [-9.25, 2.87, 12.69], [-11.31, 0.09, 13.02], [-9.25, 2.39, 15.41], [-11.31, 0.56, 15.75], [-9.25, 4.04, 18.43], [-11.31, 2.22, 18.77], [-9.25, 4.52, 21.16], [-11.31, 1.74, 21.49], [-9.27, 2.88, 24.11], [-11.33, 0.06, 24.47], [-9.28, 2.47, 26.86], [-11.24, 0.56, 27.21], [-5.16, 4.13, 6.92], [-7.21, 2.27, 7.23], [-5.16, 4.58, 9.63], [-7.21, 1.81, 9.93], [-5.14, 2.87, 12.69], [-7.2, 0.09, 13.02], [-5.14, 2.39, 15.41], [-7.2, 0.56, 15.75], [-5.14, 4.04, 18.43], [-7.2, 2.22, 18.77], [-5.14, 4.52, 21.16], [-7.2, 1.74, 21.49], [-5.13, 2.84, 24.16], [-7.2, 0.06, 24.47], [-5.16, 2.39, 26.89], [-7.29, 0.57, 27.21], [-1.04, 4.13, 6.92], [-3.1, 2.27, 7.23], [-1.05, 4.58, 9.63], [-3.1, 1.81, 9.93], [-1.03, 2.87, 12.69], [-3.08, 0.09, 13.02], [-1.03, 2.39, 15.41], [-3.08, 0.56, 15.75], [-1.03, 4.04, 18.43], [-3.08, 2.22, 18.77], [-1.03, 4.52, 21.16], [-3.08, 1.74, 21.49], [-1.03, 2.9, 24.11], [-3.1, 0.05, 24.55], [-1.04, 2.37, 26.83], [-3.12, 0.56, 27.32], [-13.38, 4.13, 6.92], [-15.44, 2.27, 7.23], [-13.38, 4.58, 9.63], [-15.44, 1.81, 9.93], [-13.36, 2.87, 12.69], [-15.42, 0.09, 13.02], [-13.36, 2.39, 15.41], [-15.42, 0.56, 15.75], [-13.36, 4.04, 18.43], [-15.42, 2.22, 18.77], [-13.36, 4.52, 21.16], [-15.42, 1.74, 21.49], [-13.4, 2.85, 24.15], [-15.42, 0.06, 24.59], [-13.36, 2.38, 26.88], [-15.43, 0.57, 27.38], [-1.23, 4.3, 40.82], [-16.28, 1.89, 40.84], [-13.59, 1.89, 40.85], [-14.94, 4.21, 41.18], [-14.94, 2.59, 38.74], [-16.24, 0.34, 38.75], [-13.64, 0.34, 38.75], [-1.23, 2.63, 38.74], [-1.23, 4.3, 36.6], [-16.3, 1.85, 36.58], [-13.57, 1.85, 36.58], [-14.94, 4.17, 36.55], [-14.93, 2.5, 34.39], [-16.33, 0.37, 34.41], [-13.53, 0.36, 34.4], [-1.24, 2.66, 34.4], [-1.23, 4.26, 32.2], [-16.38, 1.86, 32.22], [-13.51, 1.88, 32.24], [-14.95, 4.2, 32.26], [-14.95, 2.54, 30.16], [-16.27, 0.34, 30.02], [-13.61, 0.34, 30.12], [-1.22, 2.64, 29.85], [-12.2, 4.3, 40.82], [-10.8, 1.89, 40.84], [-8.11, 1.89, 40.85], [-9.46, 4.21, 41.18], [-9.46, 2.59, 38.74], [-10.76, 0.34, 38.75], [-8.15, 0.34, 38.75], [-12.2, 2.63, 38.74], [-12.2, 4.3, 36.6], [-10.82, 1.85, 36.58], [-8.09, 1.85, 36.58], [-9.45, 4.17, 36.55], [-9.45, 2.53, 34.35], [-10.8, 0.36, 34.36], [-8.11, 0.36, 34.36], [-12.17, 2.65, 34.41], [-12.18, 4.27, 32.22], [-10.85, 1.86, 32.19], [-8.06, 1.87, 32.2], [-9.46, 4.18, 32.1], [-9.45, 2.55, 29.93], [-10.85, 0.36, 29.93], [-8.04, 0.37, 29.95], [-12.24, 2.66, 29.93], [-6.71, 4.3, 40.82], [-5.32, 1.89, 40.84], [-2.63, 1.89, 40.85], [-3.97, 4.21, 41.18], [-3.97, 2.59, 38.74], [-5.27, 0.34, 38.75], [-2.67, 0.34, 38.75], [-6.71, 2.63, 38.74], [-6.71, 4.3, 36.6], [-5.34, 1.85, 36.58], [-2.61, 1.85, 36.58], [-3.97, 4.17, 36.55], [-3.98, 2.51, 34.39], [-5.37, 0.36, 34.39], [-2.59, 0.37, 34.41], [-6.73, 2.65, 34.42], [-6.73, 4.28, 32.23], [-5.39, 1.88, 32.24], [-2.54, 1.86, 32.21], [-3.95, 4.19, 32.24], [-3.95, 2.55, 30.11], [-5.3, 0.35, 30.12], [-2.62, 0.34, 29.99], [-6.67, 2.66, 29.97]], "largest_force_eV_per_A": 0.022}, "run_times": ["structure search with the learned potential PET-MAD and D3 (136 atoms): 210 s on 16 vCPUs (AMD EPYC).", "r²SCAN+rVV10 potentials and edges of a bulk crystal in our DFT code (8 atoms): 18 s on 16 vCPUs (AMD EPYC).", "HSE06 band edges of a bulk crystal in our DFT code (8 atoms): 15 s on 16 vCPUs (AMD EPYC).", "r²SCAN+rVV10 relaxation of a slab in our DFT code, 3 runs (64 to 136 atoms): 76 to 934 s each on 16 vCPUs (AMD EPYC).", "r²SCAN+rVV10 single point of a slab in our DFT code, 3 runs (64 to 136 atoms): 102 to 574 s each on 16 vCPUs (AMD EPYC, Intel Xeon)."]}